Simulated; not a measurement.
{"series": "Adsorption of the chlorosilanes on α-cristobalite SiO₂(101) with 4.9 F per nm²", "what_changes": "the number of Cl", "about": "These values are gathered from the members' own records, and the series may have further members that aren't given here. A pair of members is compared in the methods that have both. The methods disagree on it if two put it in opposite orders, each by more than any stated margin, and it's otherwise too close to tell if one is within that margin. Signs are counted likewise. A percentage is null where the mean size is within the margin. Agreement between methods doesn't show that they're right.", "quantities": [{"quantity": "adsorption energy, in eV", "methods_and_checks": ["Plane-wave PAW DFT, with one adsorbate in a periodic slab's cell. A learned potential proposed the poses, r²SCAN+rVV10 relaxed the best, and the other functionals took its lowest structure, which they relaxed again on metals and left as it was elsewhere, so another form may be lower in them. Each value is for the lowest structure found in which the adsorbate stays whole, counted from the clean slab and the free adsorbate, and is negative for binding. A member that reacted in every start, or in effect in its lowest structure, is missing. Reactions weren't searched for and no barrier was calculated, so a member with no remark on a lower product may be only metastable too. Members can also differ in their cell, as each one's coverage shows, and unlike surfaces in their slab's thickness and in how fully they're ended."], "members": [{"member": "SiH4", "note": "0.6 per nm²; no bond to the surface; its class is unchecked against measurements", "r²SCAN+rVV10": -0.2, "rev-vdW-DF2": -0.18, "RPBE-D3": -0.19, "HSE06-D3": -0.24, "ωB97M-V": -0.22}, {"member": "SiHCl3", "note": "0.6 per nm²; no bond to the surface; its class is unchecked against measurements", "r²SCAN+rVV10": -0.37, "rev-vdW-DF2": -0.3, "RPBE-D3": -0.32, "HSE06-D3": -0.41, "ωB97M-V": -0.38}, {"member": "SiCl4", "note": "0.6 per nm²; no bond to the surface; its class is unchecked against measurements", "r²SCAN+rVV10": -0.37, "rev-vdW-DF2": -0.3, "RPBE-D3": -0.33, "HSE06-D3": -0.43, "ωB97M-V": -0.39}], "agreement": {"margin": 0.05, "all methods": {"on_each_member's_sign": {"agree": 3, "disagree": 0}, "on_each_pair's_order": {"agree": 2, "disagree": 0, "too_close_to_tell": 1}}, "rev-vdW-DF2 against r²SCAN+rVV10": {"on_each_member's_sign": {"agree": 3, "disagree": 0}, "on_each_pair's_order": {"agree": 2, "disagree": 0, "too_close_to_tell": 1}, "mean_difference": 0.0533, "mean_absolute_difference_as_percent_of_the_mean_size": 17.0, "mean_absolute_difference_in_changes_between_members_as_percent_of_their_mean_size": 29.4}, "RPBE-D3 against r²SCAN+rVV10": {"on_each_member's_sign": {"agree": 3, "disagree": 0}, "on_each_pair's_order": {"agree": 2, "disagree": 0, "too_close_to_tell": 1}, "mean_difference": 0.0333, "mean_absolute_difference_as_percent_of_the_mean_size": 10.6, "mean_absolute_difference_in_changes_between_members_as_percent_of_their_mean_size": 23.5}, "HSE06-D3 against r²SCAN+rVV10": {"on_each_member's_sign": {"agree": 3, "disagree": 0}, "on_each_pair's_order": {"agree": 2, "disagree": 0, "too_close_to_tell": 1}, "mean_difference": -0.0467, "mean_absolute_difference_as_percent_of_the_mean_size": 14.9, "mean_absolute_difference_in_changes_between_members_as_percent_of_their_mean_size": 11.8}, "ωB97M-V against r²SCAN+rVV10": {"on_each_member's_sign": {"agree": 3, "disagree": 0}, "on_each_pair's_order": {"agree": 2, "disagree": 0, "too_close_to_tell": 1}, "mean_difference": -0.0167, "mean_absolute_difference_as_percent_of_the_mean_size": 5.3, "mean_absolute_difference_in_changes_between_members_as_percent_of_their_mean_size": 5.9}}}]}